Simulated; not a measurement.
{"series": "Adsorption of the hydrides of C, N, O and F on bare monoclinic ZrO₂(001)", "what_changes": "the element", "about": "These values are gathered from the members' own records, and the series may have further members that aren't given here. A pair of members is compared in the methods that have both. The methods disagree on it if two put it in opposite orders, each by more than any stated margin, and it's otherwise too close to tell if one is within that margin. Signs are counted likewise. A percentage is null where the mean size is within the margin. Agreement between methods doesn't show that they're right.", "quantities": [{"quantity": "adsorption energy, in eV", "methods_and_checks": ["Plane-wave PAW DFT, with one adsorbate in a periodic slab's cell. A learned potential proposed the poses, r²SCAN+rVV10 relaxed the best, and the other functionals took its lowest structure, which they relaxed again on metals and left as it was elsewhere, so another form may be lower in them. Each value is for the lowest structure found in which the adsorbate stays whole, counted from the clean slab and the free adsorbate, and is negative for binding. A member that reacted in every start, or in effect in its lowest structure, is missing. Reactions weren't searched for and no barrier was calculated, so a member with no remark on a lower product may be only metastable too. Members can also differ in their cell, as each one's coverage shows, and unlike surfaces in their slab's thickness and in how fully they're ended."], "members": [{"member": "CH4", "note": "0.9 per nm²; H partly bonded to the surface's Zr at 2.63 Å; counted from a metastable form of the clean slab", "r²SCAN+rVV10": -0.27, "rev-vdW-DF2": -0.17, "RPBE-D3": -0.17, "HSE06-D3": -0.28, "ωB97M-V": -0.28}, {"member": "NH3", "note": "0.9 per nm²; N bonded to the surface's Zr at 2.39 Å, hydrogen-bonded; counted from a metastable form of the clean slab", "r²SCAN+rVV10": -1.51, "rev-vdW-DF2": -1.35, "RPBE-D3": -1.23, "HSE06-D3": -1.48, "ωB97M-V": -1.53}, {"member": "H2O", "note": "0.9 per nm²; O bonded to the surface's Zr at 2.35 Å, hydrogen-bonded; counted from a metastable form of the clean slab; the search also met a lower product of a reaction, at -2.47 eV in r²SCAN+rVV10", "r²SCAN+rVV10": -1.54, "rev-vdW-DF2": -1.34, "RPBE-D3": -1.06, "HSE06-D3": -1.43, "ωB97M-V": -1.53}], "agreement": {"margin": 0.05, "all methods": {"on_each_member's_sign": {"agree": 3, "disagree": 0}, "on_each_pair's_order": {"agree": 2, "disagree": 0, "too_close_to_tell": 1}}, "rev-vdW-DF2 against r²SCAN+rVV10": {"on_each_member's_sign": {"agree": 3, "disagree": 0}, "on_each_pair's_order": {"agree": 2, "disagree": 0, "too_close_to_tell": 1}, "mean_difference": 0.153, "mean_absolute_difference_as_percent_of_the_mean_size": 13.9, "mean_absolute_difference_in_changes_between_members_as_percent_of_their_mean_size": 7.9}, "RPBE-D3 against r²SCAN+rVV10": {"on_each_member's_sign": {"agree": 3, "disagree": 0}, "on_each_pair's_order": {"agree": 2, "disagree": 0, "too_close_to_tell": 1}, "mean_difference": 0.287, "mean_absolute_difference_as_percent_of_the_mean_size": 25.9, "mean_absolute_difference_in_changes_between_members_as_percent_of_their_mean_size": 29.9}, "HSE06-D3 against r²SCAN+rVV10": {"on_each_member's_sign": {"agree": 3, "disagree": 0}, "on_each_pair's_order": {"agree": 2, "disagree": 0, "too_close_to_tell": 1}, "mean_difference": 0.0433, "mean_absolute_difference_as_percent_of_the_mean_size": 4.5, "mean_absolute_difference_in_changes_between_members_as_percent_of_their_mean_size": 9.4}, "ωB97M-V against r²SCAN+rVV10": {"on_each_member's_sign": {"agree": 3, "disagree": 0}, "on_each_pair's_order": {"agree": 2, "disagree": 0, "too_close_to_tell": 1}, "mean_difference": -0.00667, "mean_absolute_difference_as_percent_of_the_mean_size": 1.2, "mean_absolute_difference_in_changes_between_members_as_percent_of_their_mean_size": 2.4}}}]}